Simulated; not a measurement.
{"formula": "BaY5Ag6", "space_group": "Cmmm", "property": "orbital make-up of the electronic states", "method": {"name": "r²SCAN, with Löwdin's projections of the states", "program": "our DFT code", "known_error": "In our tests on 61 crystals, our DFT code and VASP agreed within 0.05 eV on a centre and 1 point on a share nine times in ten, but another choice of orbitals often changes a share by 10 to 60% of itself, and typically moves a centre by 0.1 eV, or by 0.3 for an early metal's d and 0.7 for a metal's p."}, "notes": ["Our DFT code projects the states on free atoms' orbitals, made orthogonal by Löwdin's method, and our own script averages over energy, so counts and shares are approximate.", "A shell's centre is the mean energy of the middle 80% of its filled states, over all its element's atoms, and its marks are the means around their 10% and 90% points. Its count includes its share of the bonds, so a formally empty shell has one too.", "Energies are from the Fermi level, and states are counted down to −12 eV, or −17 for Ba 5p and Y 4d. A shell may have gaps between its marks, so its centre is a mean and needn't be a level. Weight in a distant band can pull a mark far out, and the centre too.", "Densities of states are of both spins, and are converged to about 5%, except beside narrow peaks and in dips. Those at the Fermi level are averaged over about 0.1 eV, so beside a steep edge they take in its tail.", "The rest of the states lies in shells that aren't named, such as most elements' outer s, or in no orbital, as between the atoms. Most metals' empty p shells aren't projected on, so their neighbours' counts and shares take in part of that weight.", "The empty d shell of Ba is projected on for the shares, and not for the counts.", "The d shells of Ba and Y are wide enough to take in part of the neighbours' states, so their weight in the filled states and at the Fermi level can be too high.", "These states are calculated without spin–orbit coupling, which would split Ba 5p."], "structure": {"cell": {"a": 5.2, "b": 15.708, "c": 7.406}, "sites": [["Ba", "2a", 0, 0, 0], ["Y", "2d", 0, 0, 0.5], ["Y", "4i", 0, 0.3302, 0], ["Y", "4j", 0, 0.335, 0.5], ["Ag", "4l", 0, 0.5, 0.2799], ["Ag", "8n", 0, 0.1766, 0.2634]], "relaxed_in": "r²SCAN", "starting_structure": "a guess, made by putting other elements into a known structure and scaling its cell"}, "values": {"filled_shells": {"Ba 5p": {"electrons_per_atom": 5.9, "centre_eV": -13.81, "lower_mark_eV": -13.9, "upper_mark_eV": -13.4}, "Y 4d": {"electrons_per_atom": 2.2, "centre_eV": -1.82, "lower_mark_eV": -5.3, "upper_mark_eV": -0.2}, "Ag 4d": {"electrons_per_atom": 9.8, "centre_eV": -5.17, "lower_mark_eV": -5.5, "upper_mark_eV": -4.7}}, "states_at_the_fermi_level_per_eV_per_atom": 0.64, "mean_states_per_eV_per_atom_in_ranges_from_the_fermi_level": {"−1.5 to 0 eV": 0.55, "−0.3 to 0 eV": 0.66, "0 to 0.3 eV": 0.67, "0 to 1.5 eV": 0.82}, "shares_at_the_fermi_level_percent": {"Y 4d": 58, "Ba 5d": 11, "Ag 4d": 4, "the rest": 27}, "states_at_the_fermi_level_per_eV_per_atom_of_its_element": {"Ba 5d": 0.81, "Y 4d": 0.89, "Ag 4d": 0.056}}, "ground_state": {"method": "r²SCAN", "program": "our DFT code", "energy_above_hull_meV_per_atom": 61, "magnetic_order": "none"}, "notes_on_the_results": {"notes": ["Within 1.5 eV of the Fermi level the density of states, per eV and atom and averaged over about 0.1 eV, is highest (1.80) at +0.70 eV. It stays above half of that from +0.53 to +0.93 eV. Within 1.5 eV of the Fermi level it is lowest (0.18) at the lower end of that range."]}, "run_times": {"this_property": ["Our DFT code, r²SCAN single point with density of states, 2 runs (12 atoms, 245 k-points, 1,521-point k-mesh for the density of states): 43 to 49 s each on 16 vCPUs (AMD EPYC).", "Of these, the runs added for the analysis of the shells (methods run: r²SCAN) used 11 vCPU-minutes.", "Of these, the runs added for the analysis of the Fermi level (methods run: r²SCAN) used 13 vCPU-minutes.", "A calculation may also rest on runs that weren't added for it."]}}